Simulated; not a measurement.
{"formula": "Bi2CmO4Cl", "space_group": "P4/mmm", "property": "altermagnetism and spin splitting", "method": {"name": "r²SCAN", "program": "dft", "known_error": "Its classing of a given order agreed with a second analysis for all 137 antiferromagnets in our tests, so it is as sure as the calculated order and structure."}, "notes": ["In the calculated order, spins are opposed in all of the Cm–Cm pairs at 3.91 Å and in none at 5.53 Å. The real crystal's pattern can be another.", "The values leave out spin–orbit coupling.", "The remaining notes are on the crystal's structure and ground state.", "Nearly all the compounds of Cm from which the hull is built are copies of like elements' compounds, so a missing competing phase is likelier than usual.", "The ground state's two gaps alone don't show whether spin–orbit coupling has inverted the bands.", "With spin–orbit coupling a gap in r²SCAN is usually too narrow, unless the bands are inverted, so it needn't be nearer the real one than the gap without.", "r²SCAN can choose the wrong magnetic order, or give one to a crystal that really has none."], "caution": "The crystal's structure or ground state is in some doubt; see the notes after the results.", "structure": {"cell": {"a": 3.912, "c": 9.087}, "sites": [["Bi", "2g", 0, 0, 0.2807], ["Cm", "1c", 0.5, 0.5, 0], ["O", "4i", 0, 0.5, 0.161], ["Cl", "1d", 0.5, 0.5, 0.5]], "relaxed_in": "r²SCAN", "starting_structure": "a guess, made by putting other elements into another crystal's structure, with its cell estimated from like compounds, by learned potentials and a fit to DFT's volumes"}, "values": {"is_altermagnet": false, "largest_spin_moment_within_a_sphere_μB": 6.49}, "ground_state": {"method": "r²SCAN", "program": "dft", "energy_above_hull_meV_per_atom": 0, "magnetic_order": "antiferromagnetic"}, "notes_on_the_results": {"notes": ["It isn't an altermagnet, since a translation takes one spin's atoms to the other's, which makes the two spins' bands the same at every k-point. None of the orders that were searched is one.", "The remaining notes are on the crystal's structure and ground state.", "In r²SCAN, a gap as narrow as this crystal's is often half the real one, or less."]}}